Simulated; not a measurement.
{"reaction": "GeH4 + SiH2Cl2 → GeH3Cl + SiH3Cl", "what": "Exchange of ligands in the gas: H on Ge changes places with Cl on the Si of SiH2Cl2.", "about": "One reaction of two uncharged molecules in the gas. The first is a precursor for atomic layer or chemical vapour deposition, a fragment of one or the product of its earlier exchanges, and the other a co-reactant, etchant, by-product or radical that it may meet. Such reactions run where doses overlap, and are only analogues of those on a surface. The reaction was listed by rule, so the same pair may react faster in another way, and its molecules may never have been made. Each is taken as a monomer, though some, such as BH3 and many of Al's, dimerise. Formulas show which atoms are joined, and no multiple bonds.", "method": {"program": "PySCF 2.15.1, in Gaussian basis sets with density fitting. Elements beyond Kr have scalar-relativistic core potentials, and lighter ones no relativity.", "search": "The learned potential OrbMol-v2 searched each molecule's shapes, conformers and spins. It sought the path from random guesses with the bonds half made, and by drawing the free molecules together, and followed each saddle down on both sides. Isomers of one complex are taken to interconvert freely.", "structures": "The lowest few forms of each molecule and the lowest path's saddles were relaxed in ωB97X-D3(BJ), in def2-TZVP with def2-SVP on C and H. So were that path's intermediates, and the reactants' complex and the deepest one where the potential binds them by over 34 kJ/mol, in one whole spin. That functional also gave the harmonic vibrations (by finite differences), the dipoles, the Mayer bond orders and the Hirshfeld charges, whose free atoms are spherical, spin-restricted Hartree–Fock ones.", "energies": "Single points on those structures in def2-TZVPD, with no counterpoise correction. ωB97M-V is the main method, and each molecule has the spin that is lowest in it. Open shells are unrestricted, and so is a singlet saddle, pair's complex or molecule with a partly filled d shell, where ωB97X-D3(BJ) finds that lower. Those states were tested for stability only in that functional, from which the others start. The d⁰ molecules of Cr, Ru and Os were tested too, unless a doubt says otherwise, but are taken as open shells only where all four functionals prefer that by 8 kJ/mol or more, since exact exchange favours it. Other singlet molecules are restricted and untested. r²SCAN has no exact exchange, and usually puts barriers too low. Spin–orbit coupling is left out, but for the levels of free O, OH and halogen atoms, which are from separate first-order PBE0 runs in our DFT code.", "CCSD(T)": "On restricted Hartree–Fock orbitals with a frozen core, in def2-TZVPP, plus MP2's change on going to def2-QZVPP. It isn't extrapolated to a complete basis. Transition metals' outer s and p shells, and the d shells of Ga to Br and In to I, are correlated in these valence bases with no counterpoise correction, which overbinds their saddles and complexes (by up to 26 kJ/mol, or 39%, in a few tests in MP2).", "thermal_terms": "Ideal gases at 1 bar, of rigid rotors with unscaled harmonic vibrations, each in one conformer. The entropy of modes under about 100 cm⁻¹ is damped by Grimme's formula. All the methods share these terms.", "rates": "Transition-state theory from the free reactants over each saddle, with Eckart's tunnelling. That is in series with their meeting, as hard spheres 5 Å across, and with the products' parting, by detailed balance with such a meeting (or for a single product, with its falling apart at kT/h). They're forward rates, in the limit of high pressure, with any complex in a steady state. An error of 10 kJ/mol changes one eightfold at 300 °C. The shared entropies' error can be tenfold too, and isn't in the spread."}, "known_errors": ["Against measurements on small molecules, ωB97M-V missed three of our five marks. Its reaction enthalpies are off by 7 kJ/mol on average (8%) in 27 cases with no transition metal, which passed, and by 20 (24%) in 14 with one, which missed. Its 16 rates of abstraction are off threefold on average, which passed. Its 12 other rates are off twentyfold, and their changes between like cases by 106%, which missed. The worst are its only two of transition metals: Ti(NMe2)4 with NH3 is ten million times too slow, for no known reason, and Fe(CO)4 with H2, which changes spin, 20,000 times too fast. Its 20 activation energies are off by 7 kJ/mol (42%), which missed. In that order CCSD(T), which lacks that Ti case, is off by 6%, 16%, elevenfold, eightfold and 21%. Four more cases have no calculated rate. Nearly all the rates are of silanes and germanes, and none is of Mo, W, Ru, Rh or Ir, nor of an exchange between centres, a silylation, an addition to an oxo or a transfer of O.", "In 47 random cases with a rate, most of them small, a separate search from other random starts gave one over ten times higher in 1 (2%), by 300,000 times, and over ten times lower in 2.", "DFT refines only the potential's lowest saddle for a stage, unless that fails. "], "molecules": {"GeH4": {"spin": "singlet", "reacting_bonds": ["Ge–H 1.53 Å, order 0.96"], "charges_e": ["Ge +0.24"], "dipole_D": 0.0, "symmetry_number": 12}, "SiH2Cl2": {"spin": "singlet", "reacting_bonds": ["Si–Cl 2.04 Å, order 1.18"], "charges_e": ["Si +0.35"], "dipole_D": 1.23, "symmetry_number": 2}, "GeH3Cl": {"spin": "singlet", "reacting_bonds": ["Ge–Cl 2.15 Å, order 1.01"], "charges_e": ["Ge +0.33"], "dipole_D": 2.04, "symmetry_number": 3}, "SiH3Cl": {"spin": "singlet", "reacting_bonds": ["Si–H 1.48 Å, order 0.95"], "charges_e": ["Si +0.34"], "dipole_D": 1.34, "symmetry_number": 3}}, "reaction_enthalpy_at_298_K_kJ_mol": {"ωB97M-V": 29.0, "PW6B95-D3(BJ)": 27.2, "PBE0-D3(BJ)": 28.2, "r²SCAN-D4": 30.7, "CCSD(T)": 29.3, "range": "3.5 kJ/mol, 12% of their mean size", "signs": "agree"}, "of_which_zero_point_kJ_mol": 1.7, "reaction_entropy_at_298_K_J_mol_K": 10.5, "ωB97M-V_reaction_free_energy_at_1_bar_kJ_mol": {"100 °C": 25.1, "200 °C": 24.0, "300 °C": 23.0, "400 °C": 21.9}, "paths": [{"whole_spin": "singlet", "tries": 192, "path": "The lowest found. A lower one may exist.", "stages": [{"saddle_between": "the reactants' complex and the products' complex, by descents in DFT", "imaginary_mode_cm-1": "242i", "enthalpy_over_the_free_reactants_at_298_K_kJ_mol": {"ωB97M-V": 185.2, "PW6B95-D3(BJ)": 173.9, "PBE0-D3(BJ)": 170.9, "r²SCAN-D4": 176.2, "CCSD(T)": 195.4, "range": "24.5 kJ/mol, 14% of their mean size", "signs": "agree"}, "of_which_zero_point_kJ_mol": 5.6, "entropy_at_298_K_J_mol_K": -128.7, "parting": ["Ge–H 1.76 Å, order 0.37", "Si–Cl 2.44 Å, order 0.56"], "forming": ["Ge–Cl 2.57 Å, order 0.43", "Si–H 1.56 Å, order 0.56"], "other_bonds_between_the_two": ["Ge–Si 2.96 Å, order 0.19"], "charge_on_the_first_reactants_atoms_e": 0.22, "structure_Å": "Ge 0.00 0.00 0.00; H -1.16 0.60 0.78; H 1.27 0.84 0.27; H 0.37 -1.47 0.16; H 0.18 0.81 -1.55; Cl 0.11 2.97 -2.93; Si -0.98 1.21 -2.52; H -0.95 0.56 -3.83; H -2.18 1.78 -1.88; Cl -1.75 -0.93 -1.64"}]}], "rates": {"°C": [100, 200, 300, 400], "log10_rate_constant_cm3_per_molecule_and_s": {"ωB97M-V": [-39.1, -33.5, -29.7, -27.1], "PW6B95-D3(BJ)": [-37.5, -32.2, -28.7, -26.2], "PBE0-D3(BJ)": [-37.1, -31.9, -28.5, -26.0], "r²SCAN-D4": [-37.8, -32.5, -28.9, -26.4], "CCSD(T)": [-40.5, -34.6, -30.7, -27.9], "range": [3.4, 2.7, 2.2, 1.9]}, "ωB97M-V_log10_chance_per_collision": [-29.6, -24.0, -20.4, -17.8], "ωB97M-V_limited_at_300_°C_by": "a saddle", "ωB97M-V_tunnelling_factor_at_the_highest_saddle": [1.0, 1.0, 1.0, 1.0]}, "run_times": ["search over shapes, conformers and spins, with the learned potential OrbMol-v2, 4 runs (5 atoms): 10 to 13 s each on 4 vCPUs (AMD EPYC, Intel Xeon).", "ωB97X-D3(BJ) relaxations and vibrations, and single points in four functionals, in PySCF, 4 runs (5 atoms): 24 to 82 s each on 4 vCPUs (AMD EPYC).", "search for a reaction's path, with the learned potential OrbMol-v2, 2 runs (10 atoms): 246 to 336 s each on 16 vCPUs (AMD EPYC).", "ωB97X-D3(BJ) saddle search and vibrations, and single points in four functionals, in PySCF (10 atoms): 1,191 s on 8 vCPUs (AMD EPYC).", "CCSD(T) in a triple-zeta basis, and MP2 in that and a quadruple-zeta one, in PySCF (10 atoms): 318 s on 8 vCPUs (AMD EPYC).", "CCSD(T) in a triple-zeta basis, and MP2 in that and a quadruple-zeta one, in PySCF, 4 runs (5 atoms): 24 to 63 s each on 4 vCPUs (AMD EPYC)."]}